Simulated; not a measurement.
{"series": "Adsorption of OHx on GaN(0001), with three F for every four top Ga atoms", "what_changes": "the number of H", "about": "These values are gathered from the members' own records, and the series may have further members that aren't given here. A pair of members is compared in the methods that have both. The methods disagree on it if two put it in opposite orders, each by more than any stated margin, and it's otherwise too close to tell if one is within that margin. Signs are counted likewise. A percentage is null where the mean size is within the margin. Agreement between methods doesn't show that they're right.", "quantities": [{"quantity": "adsorption energy, in eV", "methods_and_checks": ["Plane-wave PAW DFT, with one adsorbate in a periodic slab's cell. A learned potential proposed the poses, r²SCAN+rVV10 relaxed the best, and the other functionals took its lowest structure, which they relaxed again on metals and left as it was elsewhere, so another form may be lower in them. Each value is for the lowest structure found in which the adsorbate stays whole, counted from the clean slab and the free adsorbate, and is negative for binding. A member that reacted in every start, or in effect in its lowest structure, is missing. Reactions weren't searched for and no barrier was calculated, so a member with no remark on a lower product may be only metastable too. Members can also differ in their cell, as each one's coverage shows, and unlike surfaces in their slab's thickness and in how fully they're ended."], "members": [{"member": "O", "note": "1.0 per nm²; O bonded to the surface's Ga at 1.84 Å, with 1 Ga–N bond of the slab opened, reaching below the outermost atoms; its class is unchecked against measurements", "r²SCAN+rVV10": -2.92, "rev-vdW-DF2": -2.99, "RPBE-D3": -2.43, "HSE06-D3": -2.55, "ωB97M-V": -2.79}, {"member": "OH", "note": "1.0 per nm²; O bonded to the surface's Ga at 2.07 Å, with 2 Ga–F bonds of the slab opened; this state may have a partly filled band, so its energy may depend more than usual on the coverage; its class is unchecked against measurements; its own record has a doubt", "r²SCAN+rVV10": -2.16, "rev-vdW-DF2": -2.34, "RPBE-D3": -1.83, "HSE06-D3": -1.18}, {"member": "H2O", "note": "1.0 per nm²; O bonded to the surface's Ga at 1.93 Å, hydrogen-bonded, with 2 Ga–F bonds of the slab opened; its class is unchecked against measurements", "r²SCAN+rVV10": -1.94, "rev-vdW-DF2": -1.67, "RPBE-D3": -1.57, "HSE06-D3": -1.9, "ωB97M-V": -1.85}], "agreement": {"margin": 0.05, "all methods": {"on_each_member's_sign": {"agree": 3, "disagree": 0}, "on_each_pair's_order": {"agree": 2, "disagree": 1}}, "rev-vdW-DF2 against r²SCAN+rVV10": {"on_each_member's_sign": {"agree": 3, "disagree": 0}, "on_each_pair's_order": {"agree": 3, "disagree": 0}, "mean_difference": 0.00667, "mean_absolute_difference_as_percent_of_the_mean_size": 7.4, "mean_absolute_difference_in_changes_between_members_as_percent_of_their_mean_size": 45.9}, "RPBE-D3 against r²SCAN+rVV10": {"on_each_member's_sign": {"agree": 3, "disagree": 0}, "on_each_pair's_order": {"agree": 3, "disagree": 0}, "mean_difference": 0.397, "mean_absolute_difference_as_percent_of_the_mean_size": 17.0, "mean_absolute_difference_in_changes_between_members_as_percent_of_their_mean_size": 16.3}, "HSE06-D3 against r²SCAN+rVV10": {"on_each_member's_sign": {"agree": 3, "disagree": 0}, "on_each_pair's_order": {"agree": 2, "disagree": 1}, "mean_difference": 0.463, "mean_absolute_difference_as_percent_of_the_mean_size": 19.8, "mean_absolute_difference_in_changes_between_members_as_percent_of_their_mean_size": 95.9}, "ωB97M-V against r²SCAN+rVV10": {"on_each_member's_sign": {"agree": 2, "disagree": 0}, "on_each_pair's_order": {"agree": 1, "disagree": 0}, "mean_difference": 0.11, "mean_absolute_difference_as_percent_of_the_mean_size": 4.5, "mean_absolute_difference_in_changes_between_members_as_percent_of_their_mean_size": 4.1}}}]}